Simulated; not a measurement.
{"series": "Ag clusters on bare TiN(100)", "what_changes": "the number of atoms", "about": "These values are gathered from the members' own records, and the series may have further members that aren't given here. A pair of members is compared in the methods that have both. The methods disagree on it if two put it in opposite orders, each by more than any stated margin, and it's otherwise too close to tell if one is within that margin. Signs are counted likewise. A percentage is null where the mean size is within the margin. Agreement between methods doesn't show that they're right.", "quantities": [{"quantity": "heaped less flat, for the whole cluster (positive if flat is lower), in eV", "methods_and_checks": ["Slab DFT in our DFT code, on the lowest flat and heaped clusters that a search with learned potentials and DFT found. Each semilocal method relaxed those, and any hybrid's or VASP's values are single points. A positive binding is a gain. One that breaks or much stretches a bond of the slab counts as reacted, and is used only where no other was found, or where most clusters react. A cluster is heaped if an atom sits on top of others, or stands over 1.2 Å above one and clearly further from the slab, so an upright one counts. Any other is called flat, and can be tilted, puckered or even three-dimensional. Either may be a saddle. This method missed our own marks against measurements. In r²SCAN+rVV10, dimers' binding on metals had a median error of 47% (0.09 eV; always guessing the measured median gives 34%), too strong in 6 of 14, with the right sign in 10 of 11 changes over 0.1 eV. Lone atoms' binding, nearly all on metals, had a median error of 26% (0.53 eV; always guessing the measured median gives 15%), too strong in 21 of 26, with the right sign in 48 of 62 changes over 0.1 eV. Whether the flat cluster of six is the lower gave the observed wetting in 50 of 59 pairs, and wrongly said 'wets' in 9 and 'does not wet' in 0, while guessing that metals alone are wetted gets 50. No nitride, silica or passivated face was among these. The search can miss a form's lowest cluster, and the slab, its mesh or a sheet's cell can be too small. A search of twice the effort from another seed, on 25 random pairs whose surface mostly stays intact, ended over 0.1 eV lower for 8 of 129 structures and as much higher for 1 (by at most 1.2 eV, or 11% of that one's binding against free atoms). It found 6 forms that the first hadn't, and missed 3. With a denser mesh (and a metal one layer thicker) or a wider sheet, the binding per atom of 12 clusters of four against free atoms moved by at most 0.09 eV (2%). Heaped less flat moved by at most 0.11 eV (10% of its mean size), but for one case whose new search missed the lowest heap, by 2.0 eV."], "members": [{"member": "2 atoms", "note": "Its own record lists doubts.", "r²SCAN+rVV10": 0.32, "RPBE": 0.03, "PBEsol": 0.17}, {"member": "3 atoms", "note": "Its own record lists doubts.", "r²SCAN+rVV10": 0.6, "RPBE": 0.63, "PBEsol": 0.41}, {"member": "4 atoms", "note": "Its own record lists doubts.", "r²SCAN+rVV10": 0.73, "RPBE": 0.25, "PBEsol": 0.57}, {"member": "5 atoms", "note": "Its own record lists doubts.", "r²SCAN+rVV10": 0.1, "RPBE": 0.06, "PBEsol": 0.0}, {"member": "6 atoms", "note": "Its own record lists doubts.", "r²SCAN+rVV10": 0.24, "PBEsol": 0.11}], "agreement": {"margin": 0.05, "all methods": {"on_each_member's_sign": {"agree": 3, "disagree": 0, "too_close_to_tell": 2}, "on_each_pair's_order": {"agree": 8, "disagree": 1, "too_close_to_tell": 1}}, "PBEsol against r²SCAN+rVV10": {"on_each_member's_sign": {"agree": 4, "disagree": 0, "too_close_to_tell": 1}, "on_each_pair's_order": {"agree": 10, "disagree": 0}, "mean_difference": -0.146, "mean_absolute_difference_as_percent_of_the_mean_size": 36.7, "mean_absolute_difference_in_changes_between_members_as_percent_of_their_mean_size": 13.0}, "RPBE against r²SCAN+rVV10": {"on_each_member's_sign": {"agree": 3, "disagree": 0, "too_close_to_tell": 1}, "on_each_pair's_order": {"agree": 4, "disagree": 1, "too_close_to_tell": 1}, "mean_difference": -0.195, "mean_absolute_difference_as_percent_of_the_mean_size": 48.0, "mean_absolute_difference_in_changes_between_members_as_percent_of_their_mean_size": 82.0}}}, {"quantity": "binding of the last atom, against a lone adatom, in eV", "methods_and_checks": ["Slab DFT in our DFT code, on the lowest flat and heaped clusters that a search with learned potentials and DFT found. Each semilocal method relaxed those, and any hybrid's or VASP's values are single points. A positive binding is a gain. One that breaks or much stretches a bond of the slab counts as reacted, and is used only where no other was found, or where most clusters react. A cluster is heaped if an atom sits on top of others, or stands over 1.2 Å above one and clearly further from the slab, so an upright one counts. Any other is called flat, and can be tilted, puckered or even three-dimensional. Either may be a saddle. This method missed our own marks against measurements. In r²SCAN+rVV10, dimers' binding on metals had a median error of 47% (0.09 eV; always guessing the measured median gives 34%), too strong in 6 of 14, with the right sign in 10 of 11 changes over 0.1 eV. Lone atoms' binding, nearly all on metals, had a median error of 26% (0.53 eV; always guessing the measured median gives 15%), too strong in 21 of 26, with the right sign in 48 of 62 changes over 0.1 eV. Whether the flat cluster of six is the lower gave the observed wetting in 50 of 59 pairs, and wrongly said 'wets' in 9 and 'does not wet' in 0, while guessing that metals alone are wetted gets 50. No nitride, silica or passivated face was among these. The search can miss a form's lowest cluster, and the slab, its mesh or a sheet's cell can be too small. A search of twice the effort from another seed, on 25 random pairs whose surface mostly stays intact, ended over 0.1 eV lower for 8 of 129 structures and as much higher for 1 (by at most 1.2 eV, or 11% of that one's binding against free atoms). It found 6 forms that the first hadn't, and missed 3. With a denser mesh (and a metal one layer thicker) or a wider sheet, the binding per atom of 12 clusters of four against free atoms moved by at most 0.09 eV (2%). Heaped less flat moved by at most 0.11 eV (10% of its mean size), but for one case whose new search missed the lowest heap, by 2.0 eV."], "members": [{"member": "2 atoms", "note": "Its own record lists doubts.", "r²SCAN+rVV10": 0.39, "RPBE": 0.22, "PBEsol": 0.44}, {"member": "3 atoms", "note": "Its own record lists doubts.", "r²SCAN+rVV10": 0.86, "RPBE": 0.71, "PBEsol": 0.87}, {"member": "4 atoms", "note": "Its own record lists doubts.", "r²SCAN+rVV10": 0.97, "RPBE": 0.35, "PBEsol": 1.01}, {"member": "5 atoms", "note": "Its own record lists doubts.", "r²SCAN+rVV10": 0.84, "RPBE": 0.55, "PBEsol": 0.88}, {"member": "6 atoms", "note": "Its own record lists doubts.", "r²SCAN+rVV10": 1.03, "PBEsol": 1.01}], "agreement": {"margin": 0.05, "all methods": {"on_each_member's_sign": {"agree": 5, "disagree": 0}, "on_each_pair's_order": {"agree": 6, "disagree": 2, "too_close_to_tell": 2}}, "PBEsol against r²SCAN+rVV10": {"on_each_member's_sign": {"agree": 5, "disagree": 0}, "on_each_pair's_order": {"agree": 8, "disagree": 0, "too_close_to_tell": 2}, "mean_difference": 0.024, "mean_absolute_difference_as_percent_of_the_mean_size": 3.9, "mean_absolute_difference_in_changes_between_members_as_percent_of_their_mean_size": 12.1}, "RPBE against r²SCAN+rVV10": {"on_each_member's_sign": {"agree": 4, "disagree": 0}, "on_each_pair's_order": {"agree": 3, "disagree": 2, "too_close_to_tell": 1}, "mean_difference": -0.307, "mean_absolute_difference_as_percent_of_the_mean_size": 40.2, "mean_absolute_difference_in_changes_between_members_as_percent_of_their_mean_size": 86.9}}}, {"quantity": "energy per atom over the bulk metal, in eV", "methods_and_checks": ["Slab DFT in our DFT code, on the lowest flat and heaped clusters that a search with learned potentials and DFT found. Each semilocal method relaxed those, and any hybrid's or VASP's values are single points. A positive binding is a gain. One that breaks or much stretches a bond of the slab counts as reacted, and is used only where no other was found, or where most clusters react. A cluster is heaped if an atom sits on top of others, or stands over 1.2 Å above one and clearly further from the slab, so an upright one counts. Any other is called flat, and can be tilted, puckered or even three-dimensional. Either may be a saddle. This method missed our own marks against measurements. In r²SCAN+rVV10, dimers' binding on metals had a median error of 47% (0.09 eV; always guessing the measured median gives 34%), too strong in 6 of 14, with the right sign in 10 of 11 changes over 0.1 eV. Lone atoms' binding, nearly all on metals, had a median error of 26% (0.53 eV; always guessing the measured median gives 15%), too strong in 21 of 26, with the right sign in 48 of 62 changes over 0.1 eV. Whether the flat cluster of six is the lower gave the observed wetting in 50 of 59 pairs, and wrongly said 'wets' in 9 and 'does not wet' in 0, while guessing that metals alone are wetted gets 50. No nitride, silica or passivated face was among these. The search can miss a form's lowest cluster, and the slab, its mesh or a sheet's cell can be too small. A search of twice the effort from another seed, on 25 random pairs whose surface mostly stays intact, ended over 0.1 eV lower for 8 of 129 structures and as much higher for 1 (by at most 1.2 eV, or 11% of that one's binding against free atoms). It found 6 forms that the first hadn't, and missed 3. With a denser mesh (and a metal one layer thicker) or a wider sheet, the binding per atom of 12 clusters of four against free atoms moved by at most 0.09 eV (2%). Heaped less flat moved by at most 0.11 eV (10% of its mean size), but for one case whose new search missed the lowest heap, by 2.0 eV."], "members": [{"member": "2 atoms", "note": "Its own record lists doubts.", "r²SCAN+rVV10": 1.4, "RPBE": 0.95, "PBEsol": 1.4}, {"member": "3 atoms", "note": "Its own record lists doubts.", "r²SCAN+rVV10": 1.18, "RPBE": 0.75, "PBEsol": 1.19}, {"member": "4 atoms", "note": "Its own record lists doubts.", "r²SCAN+rVV10": 1.05, "RPBE": 0.74, "PBEsol": 1.04}, {"member": "5 atoms", "note": "Its own record lists doubts.", "r²SCAN+rVV10": 0.99, "RPBE": 0.7, "PBEsol": 0.98}, {"member": "6 atoms", "note": "Its own record lists doubts.", "r²SCAN+rVV10": 0.92, "PBEsol": 0.92}], "agreement": {"margin": 0.04, "all methods": {"on_each_member's_sign": {"agree": 5, "disagree": 0}, "on_each_pair's_order": {"agree": 8, "disagree": 0, "too_close_to_tell": 2}}, "PBEsol against r²SCAN+rVV10": {"on_each_member's_sign": {"agree": 5, "disagree": 0}, "on_each_pair's_order": {"agree": 10, "disagree": 0}, "mean_difference": -0.002, "mean_absolute_difference_as_percent_of_the_mean_size": 0.5, "mean_absolute_difference_in_changes_between_members_as_percent_of_their_mean_size": 4.3}, "RPBE against r²SCAN+rVV10": {"on_each_member's_sign": {"agree": 4, "disagree": 0}, "on_each_pair's_order": {"agree": 4, "disagree": 0, "too_close_to_tell": 2}, "mean_difference": -0.37, "mean_absolute_difference_as_percent_of_the_mean_size": 32.0, "mean_absolute_difference_in_changes_between_members_as_percent_of_their_mean_size": 44.1}}}]}